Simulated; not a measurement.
{"film": "amorphous In–Ge oxide (In:Ge = 5:1)", "defect": "an oxygen vacancy", "series": "Oxygen vacancies in amorphous In–Ge oxide (In:Ge = 5:1), from site to site", "method": "Plane-wave PAW DFT in our DFT code, at the one k-point (¼, ¼, ¼) and at the film's own fixed lattice. r²SCAN found the structures, with the middle of a smooth cutoff at 330 eV in the searches and then at 540 eV. HSE06, DD-PBE0 and HISS are single points at those structures, at 510 eV. DD-PBE0 has 1/ε∞ = 0.26 of exact exchange, by the film's calculated ε∞, and HISS is a double range-separated hybrid. An even number of electrons was relaxed without spin, and then tested for a lower magnetic state in r²SCAN, but in the hybrids only at saddles with a narrow gap. \"HSE06, relaxed\" is no single point, but has each structure converged again in HSE06. At each charge DFT relaxed starting structures about the site, and for a full shell that stayed there a learned potential proposed more. The lowest form at the site was taken, which needn't be the lowest in the cell. Where hops were searched, it then settled, step by step, into any lower minimum that it reaches with its electrons kept, either over less than 0.2 eV or, if that minimum is no hop away, by a way no higher than its lowest hop. Values are for the settled form unless they say otherwise. A vacancy lies at that O site of the perfect film which is left over when all O are matched to those by the least movement, so it can move while trapped electrons stay on some of the same metals. An ionised one often settles at another site, and its main level then includes that move. Annealing, which wasn't done, would let an ionised one find lower sites and the glass close up further about it, and so raise its levels. Where no other start held two electrons, some moved metals or an O by 1 to 3 Å to make room for them, and how fast such a form arises is unknown. A hop moves an O or H by over 1.5 Å to another site, or changes what an H is bonded to. It keeps any trapped electrons at every minimum and saddle on its way, and in r²SCAN has a barrier back of at least 0.15 eV. Its barrier is r²SCAN's highest saddle over the start, with no zero-point energy or correction for images. Where it has several, those within 0.1 eV of that one were tested too, and some lower ones, as where its prefactor is large. Its rate adds the waiting time over any of them that lengthens the wait by a quarter or more in some method. An untested one may still be the slowest. A rate is along that one way, and counts no time in any minimum but the start. A hop's end may fall further. A single hop may be undone, so these aren't the activation energies of diffusion. Climbing-image nudged elastic bands (NEBs) ran towards the likeliest neighbouring minima. A saddle was sought at each hump, and any that converged was relaxed down both sides, until saddles, or NEBs with no hump, joined the two ends, or a few rounds had run. The lowest hops found are given, with each sort of end in turn. Rates are from harmonic transition-state theory with quantum modes and no thermal expansion, times Skodje and Truhlar's tunnelling factor for a parabolic barrier. A prefactor is one saddle's rate divided by exp(−barrier/kT), so it includes the zero-point energy, which the barrier leaves out. Every method's rate has r²SCAN's prefactor, in which any other mode within 15 cm⁻¹ of zero counts as 15. The modes are the whole cell's, at the lower cutoff. Structures and charges are r²SCAN's. A metal counts as bonded to O and to H within 2.65 and 2.45 Å for In and 2.35 and 2.1 Å for Ge. A bond to O is broken or made if it passes that by 0.15 Å on both sides. Coordinates are in Å from the O, the vacant site, the H or the middle of two H.", "film's_making": "The film is modelled by 6 cubic and periodic cells of 155 atoms, with no surface and no hydrogen of their own. They're fully oxidised (In at +3, Ge at +4), so no cation dopes them, and they have no carriers. A learned potential cooled each from a melt, at 30 K/ps from 1,900 to 700 K, at no pressure. Its cations began mixed at random, and cells so small can't show whether they would separate. 1 more of this film's cells was dropped for beginning to crystallise. r²SCAN relaxed the cells to zero pressure, though a cube keeps a shear stress, mostly of 1 to 2 GPa, and aged them: it put a vacancy (neutral, and +2) or a proton at each O, or a hydride beside each metal atom, relaxed, undid that and relaxed again, and kept forms that were over 0.04 eV lower with no O–O or metal–metal bond. A wider search can still find lower ones. A sputtered or ALD film isn't made so, and its structure may differ.", "known_errors": "A random sample of defects was repeated, across some tens of amorphous oxides of In or Sn with various other cations. At the same structures, 55 r²SCAN barriers differed in VASP by 0.04 eV (root mean square; 5% of their mean). Against the RPA at the same structures, 227 barriers differed by 14% of their mean in r²SCAN, 8% in HSE06, 7% in DD-PBE0 and 18% in HISS (root mean squares). On average r²SCAN's were 7% lower, and HISS's 7% higher. The following tests are of the same methods in amorphous In–Ga–Zn oxides, and not in this film. At 34 sites r²SCAN's search was repeated with twice the effort and another seed. Of their 50 lowest barriers, 37 stayed within 0.05 eV. The rest moved by a median of 24%, and three several-fold, mostly as the defect began in another form. At the full cutoff and with opposite finite differences, 12 hops' r²SCAN prefactors moved by 0.08 of a decade (root mean square; 20%), but the harmonic approximation itself wasn't tested. Converged again in cells eight times as large, in r²SCAN at the lower cutoff, 61 barriers moved by 0.10 eV (root mean square; 12% of their mean), and most where the defect rearranges the film widely. Nine more had saddles whose filled level lay over r²SCAN's conduction edge or within 0.3 eV of it, and at least four of those ionised. Even with their electrons kept at the defect, the nine fell by 25% on average (17% in HSE06 at those structures), and two by over 75%. ", "lab_check": "Nothing that this method gives for defects in this film has been checked against measurements. Against six measured amorphous oxides with Sn or Mg, HSE06's gaps were on average 31% too narrow, and HISS's and DD-PBE0's 12 and 15% off (root mean squares). What follows is of the same method in oxides of In, Ga and Zn alone. We found no measured barrier or rate that is known to be this defect's, so these values are unchecked. Models of films' anneals and transistors' drift that were built on like calculations have missed their tests against measurements.", "cell": {"atoms": "In50 Ge10 O95", "side_Å": 12.81, "film's_density_g/cm³": 6.45}, "site": "cell 3, site 83 (In2Ge), an O that was chosen at random, apart from its cell's others", "charges": [{"charge": "+2", "start": {"vacant_O_site_in_the_perfect_film": {"its_metals_(and_how_many_O_each_has)": "Ge at 1.77 Å (4 O), In at 2.11 Å (6 O), In at 2.19 Å (6 O)", "Bader_charge_e": -1.27, "electron's_potential_energy_over_the_mean_at_O_eV": -0.31}}, "search": "11 relaxations at neighbouring places, 11 NEBs and 13 saddles", "hops": [{"hop": "the vacancy moves", "saddles_on_the_way": 1, "film's_change": {"furthest_move": "O by 1.95 Å", "move_over_0.5_Å": "1 O and 1 Ge", "bonds_broken": "1 In–O and 1 Ge–O", "bonds_made": "1 In–O and 2 Ge–O"}, "saddle": {"its_unstable_mode_moves_most": "O", "moving_O's_metals": "In at 2.05 Å (5 O), In at 2.08 Å (5 O), Ge at 2.25 Å (5 O), In at 2.59 Å (5 O)", "atoms_within_3.5_Å_of_the_moving_O_xyz": "O 0.00 0.00 0.00; In -0.03 -1.69 -1.16; In -1.92 0.43 0.68; Ge 1.28 0.48 1.78; O -0.27 1.18 2.26; In 1.79 1.13 -1.49; O 2.47 0.61 0.48; O 1.66 -0.74 -2.22; O -2.75 -1.32 -0.33; O 1.68 -0.85 2.84; O 1.60 -3.01 -0.40", "imaginary_wavenumber_cm⁻¹": 101}, "end": {"metals_about_the_emptied_site": "In4"}, "end_over_the_start_eV": {"r²SCAN": 0.14, "HSE06": 0.05, "DD-PBE0": 0.04, "HISS": -0.05, "HSE06, relaxed": 0.08}, "barrier_eV": {"r²SCAN": 0.45, "HSE06": 0.46, "DD-PBE0": 0.47, "HISS": 0.56, "HSE06, relaxed": 0.48}, "barrier's_range_across_methods": {"eV": 0.11, "percent_of_their_mean": 23}, "zero-point_change_eV": -0.02, "rates": {"100 °C": {"prefactor_THz": 2.2, "log10_of_the_rate_per_second": {"r²SCAN": 6.3, "HSE06": 6.1, "DD-PBE0": 6.0, "HISS": 4.7, "HSE06, relaxed": 5.9}, "range_in_decades": 1.5}, "250 °C": {"prefactor_THz": 2.0, "log10_of_the_rate_per_second": {"r²SCAN": 8.0, "HSE06": 7.8, "DD-PBE0": 7.8, "HISS": 6.9, "HSE06, relaxed": 7.7}, "range_in_decades": 1.1}, "400 °C": {"prefactor_THz": 1.9, "log10_of_the_rate_per_second": {"r²SCAN": 8.9, "HSE06": 8.8, "DD-PBE0": 8.7, "HISS": 8.1, "HSE06, relaxed": 8.7}, "range_in_decades": 0.9}}}, {"hop": "the vacancy moves", "saddles_on_the_way": 1, "film's_change": {"furthest_move": "O by 1.78 Å", "move_over_0.5_Å": "2 O and 1 Ge", "bonds_broken": "2 In–O", "bonds_made": "1 In–O"}, "saddle": {"its_unstable_mode_moves_most": "O", "moving_O's_metals": "Ge at 1.70 Å (4 O), In at 2.09 Å (5 O)", "atoms_within_3.5_Å_of_the_moving_O_xyz": "O 0.00 0.00 0.00; Ge 1.64 0.21 0.42; In -1.80 0.48 -0.95; O -2.50 0.13 1.08; O 2.06 -1.02 1.57; O -0.48 0.40 -2.78; O 2.64 0.43 -1.01; In 0.13 -1.65 -2.58; O 2.18 1.83 1.21; O -2.61 -1.39 -1.64; In -2.07 -1.58 2.17", "imaginary_wavenumber_cm⁻¹": 111}, "end": {"metals_about_the_emptied_site": "In3Ge"}, "end_over_the_start_eV": {"r²SCAN": 0.3, "HSE06": 0.4, "DD-PBE0": 0.41, "HISS": 0.53, "HSE06, relaxed": 0.45}, "barrier_eV": {"r²SCAN": 0.49, "HSE06": 0.53, "DD-PBE0": 0.53, "HISS": 0.58, "HSE06, relaxed": 0.58}, "barrier's_range_across_methods": {"eV": 0.08, "percent_of_their_mean": 15}, "zero-point_change_eV": -0.03, "rates": {"100 °C": {"prefactor_THz": 21.0, "log10_of_the_rate_per_second": {"r²SCAN": 6.6, "HSE06": 6.2, "DD-PBE0": 6.1, "HISS": 5.5, "HSE06, relaxed": 5.5}, "range_in_decades": 1.1}, "250 °C": {"prefactor_THz": 19.0, "log10_of_the_rate_per_second": {"r²SCAN": 8.5, "HSE06": 8.2, "DD-PBE0": 8.1, "HISS": 7.7, "HSE06, relaxed": 7.7}, "range_in_decades": 0.8}, "400 °C": {"prefactor_THz": 19.0, "log10_of_the_rate_per_second": {"r²SCAN": 9.6, "HSE06": 9.3, "DD-PBE0": 9.3, "HISS": 9.0, "HSE06, relaxed": 9.0}, "range_in_decades": 0.6}}, "notes": ["In HISS there is little or no barrier back, so the end wouldn't last."]}, {"hop": "the vacancy moves", "saddles_on_the_way": 1, "film's_change": {"furthest_move": "O by 2.57 Å", "move_over_0.5_Å": "4 O, 1 In and 1 Ge", "bonds_broken": "3 In–O", "bonds_made": "3 In–O"}, "saddle": {"its_unstable_mode_moves_most": "O", "moving_O's_metals": "Ge at 1.74 Å (4 O), In at 2.21 Å (6 O), In at 2.43 Å (5 O)", "atoms_within_3.5_Å_of_the_moving_O_xyz": "O 0.00 0.00 0.00; Ge 0.35 0.43 1.65; In -0.78 -1.45 -1.47; In 0.37 1.39 -1.96; O -1.66 0.66 -1.80; O -1.21 1.18 2.03; O 0.94 -0.55 -2.48; In -2.66 0.60 0.20; O 0.93 -0.87 2.63; O 1.34 1.94 1.77; O 0.81 -2.84 -0.61; O 0.99 3.09 -1.09", "imaginary_wavenumber_cm⁻¹": 81}, "end": {"metals_about_the_emptied_site": "In2Ge"}, "end_over_the_start_eV": {"r²SCAN": 0.37, "HSE06": 0.41, "DD-PBE0": 0.41, "HISS": 0.41, "HSE06, relaxed": 0.44}, "barrier_eV": {"r²SCAN": 0.53, "HSE06": 0.61, "DD-PBE0": 0.62, "HISS": 0.69, "HSE06, relaxed": 0.62}, "barrier's_range_across_methods": {"eV": 0.17, "percent_of_their_mean": 27}, "zero-point_change_eV": -0.03, "rates": {"100 °C": {"prefactor_THz": 5.5, "log10_of_the_rate_per_second": {"r²SCAN": 5.6, "HSE06": 4.5, "DD-PBE0": 4.4, "HISS": 3.4, "HSE06, relaxed": 4.4}, "range_in_decades": 2.2}, "250 °C": {"prefactor_THz": 5.0, "log10_of_the_rate_per_second": {"r²SCAN": 7.6, "HSE06": 6.8, "DD-PBE0": 6.8, "HISS": 6.0, "HSE06, relaxed": 6.8}, "range_in_decades": 1.6}, "400 °C": {"prefactor_THz": 4.8, "log10_of_the_rate_per_second": {"r²SCAN": 8.7, "HSE06": 8.1, "DD-PBE0": 8.1, "HISS": 7.5, "HSE06, relaxed": 8.1}, "range_in_decades": 1.2}}}]}, {"charge": "0", "start": {"vacant_O_site_in_the_perfect_film": {"its_metals_(and_how_many_O_each_has)": "Ge at 1.77 Å (4 O), In at 2.11 Å (6 O), In at 2.19 Å (6 O)", "Bader_charge_e": -1.27, "electron's_potential_energy_over_the_mean_at_O_eV": -0.31}, "trapped_electrons": {"of_the_highest_filled_level": "Ge with 3 O has 23% (and gains 0.88 e), In with 5 O has 11% (and gains 0.28 e)", "closest_of_those_metals": "Ge–In at 2.79 Å, against 3.42 in the perfect film"}}, "search": "12 relaxations at neighbouring places, 10 NEBs and 10 saddles", "ionising": "It can give electrons to the conduction band. In r²SCAN the lowest such way found has its top 0.87 eV over the start. That is only an upper bound, and has no rate, since the band lies well over its true edge at this k-point. That way is lower than any hop that was found at this charge, so in r²SCAN it would probably ionise first.", "hops": [{"hop": "the vacancy moves", "saddles_on_the_way": 1, "film's_change": {"furthest_move": "O by 3.20 Å", "move_over_0.5_Å": "1 O and 1 In", "bonds_broken": "4 In–O", "bonds_made": "4 In–O and 2 Ge–O"}, "saddle": {"its_unstable_mode_moves_most": "O", "moving_O's_metals": "In at 2.03 Å (5 O)", "atoms_within_3.5_Å_of_the_moving_O_xyz": "O 0.00 0.00 0.00; In -0.96 0.35 1.75; Ge 1.83 1.55 -0.25; In -2.71 -0.17 -0.61; O -2.01 1.86 0.53; O -1.66 0.78 -2.17; In 0.84 0.40 -2.70; In -0.90 2.59 -1.23; O 0.71 2.96 0.23; O 2.72 1.11 1.24; O 0.99 -3.06 -0.51; O 0.27 -1.76 -2.87; O -2.53 -2.23 -0.25; O 0.14 1.38 3.14; O 2.63 -1.03 -1.98; In -0.85 -3.29 0.64", "imaginary_wavenumber_cm⁻¹": 258}, "end": {"trapped_electrons": {"of_the_highest_filled_level": "In with 3 O has 27% (and gains 0.79 e), In with 4 O has 10% (and gains 0.30 e)", "closest_of_those_metals": "In–In at 2.81 Å, against 3.27 in the perfect film"}, "metals_about_the_emptied_site": "In3"}, "end_over_the_start_eV": {"r²SCAN": -0.8, "HSE06": -0.81, "DD-PBE0": -0.81, "HISS": -0.76, "HSE06, relaxed": -0.78}, "barrier_eV": {"r²SCAN": 2.19, "HSE06": 2.58, "DD-PBE0": 2.65, "HISS": 3.25, "HSE06, relaxed": 2.5}, "barrier's_range_across_methods": {"eV": 1.06, "percent_of_their_mean": 40}, "zero-point_change_eV": -0.14, "rates": {"100 °C": {"prefactor_THz": 9000.0, "log10_of_the_rate_per_second": {"HSE06": -18.8, "DD-PBE0": -19.8, "HISS": -28.0, "HSE06, relaxed": -17.8}, "range_in_decades": 10.2}, "250 °C": {"prefactor_THz": 5400.0, "log10_of_the_rate_per_second": {"HSE06": -9.1, "DD-PBE0": -9.8, "HISS": -15.6, "HSE06, relaxed": -8.3}, "range_in_decades": 7.3}, "400 °C": {"prefactor_THz": 4400.0, "log10_of_the_rate_per_second": {"HSE06": -3.6, "DD-PBE0": -4.2, "HISS": -8.7, "HSE06, relaxed": -3.1}, "range_in_decades": 5.6}}, "notes": ["At the saddle, in r²SCAN, the highest filled level lies over the conduction edge or within 0.3 eV of it, so in a larger cell the band may take its electrons.", "Its prefactor is unusually large, as the modes are much softer at the saddle. The harmonic rate may be too high."]}], "notes": ["The search went on past any minimum in which its electrons stayed on the same two metals, or in the same lone pair of a Sn, Sb or Ge, and counted that as its own site."]}], "note_on_the_runs": "A run of rough relaxations has up to four, with the time of all and the steps of the longest.", "run_times": ["rough r²SCAN relaxations of a search, in our DFT code, 6 runs (154 atoms): 384 to 892 s each on 4 vCPUs (AMD EPYC, Intel Xeon).", "rough r²SCAN bands, with their saddles and descents, in our DFT code, 21 runs (154 atoms): 516 to 3,206 s each on 4 vCPUs (AMD EPYC, Intel Xeon).", "r²SCAN saddle search and single point, in our DFT code, 5 runs (154 atoms): 342 to 825 s each on 8 vCPUs (AMD EPYC, Intel Xeon).", "single points in HSE06, DD-PBE0, HISS, with the search for lower states, in our DFT code, 8 runs (154 atoms): 39 to 96 s each on one H100.", "HSE06 saddle search and single point, in our DFT code, 4 runs (154 atoms): 30 to 64 s each on one H100.", "r²SCAN relaxation and single point, in our DFT code, 4 runs (154 atoms): 215 to 620 s each on 8 vCPUs (Intel Xeon).", "HSE06 relaxation and single point, in our DFT code, 4 runs (154 atoms): 21 to 24 s each on one H100.", "the whole cell's rough r²SCAN force constants, by finite differences, in our DFT code, 6 runs (154 atoms): 148 to 194 s each on one H100."]}